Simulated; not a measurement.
{"material": "Im-3m K(111) on P4₂/nmc ZrO₂(101)", "family": "metals on semiconductors and insulators", "design": {"substrate": "ZrO2 P4_2/nmc", "film": "K", "fit": 1}, "method": "One abrupt interface between two stoichiometric slabs in vacuum, at 0 K, with the film strained to the substrate. Indices are on the axes of each space group's standard setting. Each crystal was relaxed beforehand in r²SCAN+rVV10 in VASP. The learned potential PET-MAD ranked its faces and endings, and with D3 chose the arrangement, and but for magnetic metals and some other magnets set the film's thinning and inner displacements and each slab's far face, which DFT holds as they are. r²SCAN+rVV10 in our DFT code (PAW, 480 eV, dipole correction) relaxed up to 6 Å on each side of the interface, and the same atoms of each slab alone, for up to three pairs of endings. The values are those of the pair with the highest work of separation less the cost of its two cuts, which is the potential's less what the bare slabs gain in DFT. Band edges are those of the unstrained bulk crystals in HSE06, plus any spin–orbit shift from r²SCAN in VASP, lined up by the atoms' potentials in each slab's middle, and followed to the interface along any field there.", "check_against_measurements": {"summary": "The barriers were compared with published measurements on 249 pairs, whatever face was measured and with a pair's two barriers related by its measured gap, and were 0.45 eV off for electrons and 0.53 for holes (root mean square), with the largest misses on wide gaps. Their differences between two substrates under one metal beat predicting none, though for electrons only narrowly without the gaps of over 5 eV, but those between two metals on one substrate didn't: they were 0.44 eV off against 0.38, though 70% of those measured at 0.2 eV or more had the right sign. The works were compared with those of 62 pairs, mostly from liquid drops on ceramics or glass and then raised by 28% (the median by which the solid metals' calculated surface energies exceed their liquids' measured surface tensions), and were 0.76 J/m² too high on average, most of all on nitrides, SiC and diamond, and their differences were worse than predicting none (1.04 against 0.54 J/m²). The dipole is unchecked. Where two metals' barriers were calculated to differ by 0.65 eV or more, the measured difference was typically a third of that, so a ranking of metals is the calculation's, and may not hold in real contacts. The 25 electron barriers that were calculated at 0.6 eV or less, with 1.5 eV or more for holes, were 0.5 eV too low on average. About a fifth of the library was added after this comparison: most of its magnets, ordered alloys and semimetals, every crystal of over 24 atoms, and those with Pr, Nd or a noble gas. Eleven electron barriers with those metals, seven of them Cr's, were then 0.77 eV off, or 0.43 without Cr on BN, which was 2.2 eV too low. Three more were stopped unfinished.", "properties": {"electron barrier": {"bar": "missed, with an error in a change of substrate of 0.63 eV, against a bar of 0.40 and 1.31 for predicting no change", "least_change_taken_as_resolved": "0.65 eV"}, "hole barrier": {"bar": "missed, with an error in a change of substrate of 0.80 eV, against a bar of 0.40 and 1.71 for predicting no change", "least_change_taken_as_resolved": "0.8 eV"}}, "failed": {"a barrier's change between two metals on one substrate": "an error of 0.44 eV, against a bar of 0.40 and 0.38 for predicting no change", "work of separation": "an error in a change of 1.04 J/m², against a bar of 0.45 and 0.54 for predicting no change"}}, "known_limit": "Against measurements of liquid metals on crystals with a gap, this method's works of separation did worse than predicting no change. They are those of ideal, clean faces, and can be many times the measured ones, above all on diamond, SiC and nitrides.", "warnings": ["Nothing tests how far the two crystals would react in time, or whether this interface could be grown. Other faces, endings or oxygen contents can give very different values."], "caution": "Some of these results are doubtful; see the notes after them.", "substrate": {"formula": "ZrO2", "space_group": "P4_2/nmc", "lattice_lengths_A": [3.596, 3.596, 5.201], "face": "(101)", "cells_in_the_ending": 1, "outer_planes_before_relaxing": "O₂, Zr₂ at 0.9 Å, O₂ at 1.6 Å, O₂ at 3.1 Å", "on_the_relaxed_bare_face": "each element's outermost atom lies at a depth of 0.0 Å for O and 0.8 Å for Zr", "hse06_gap_eV": 5.69, "r2scan_rvv10_gap_without_spin_orbit_coupling_eV": 4.58, "spin_orbit_coupling_included": true, "bare_ionisation_energy_eV": 8.26, "bare_electron_affinity_eV": 2.57}, "film": {"formula": "K", "space_group": "Im-3m", "lattice_lengths_A": [5.304, 5.304, 5.304], "face": "(111)", "cells_in_the_ending": 1, "outer_planes_before_relaxing": "K, K at 1.5 Å", "note": "The lattice lengths are the unstrained crystal's, and the bare levels the strained film's.", "bare_work_function_eV": 2.19}, "fit": "1 cell of K(111) on 2 of ZrO₂(101), with [1-10] along [010], in 45.5 Å² and 92 atoms; the film is strained by −2.7% and −4.1% in the plane and +1.7% along its normal", "values": {"electron_barrier_eV": 0.32, "hole_barrier_eV": 5.37, "work_of_separation_J_per_m2": 0.39, "shortest_distance_across_A": 2.72, "interface_dipole_eV": -0.71}, "standard_errors": {"electron_barrier_eV": 0.2, "hole_barrier_eV": 0.2, "interface_dipole_eV": 0.2}, "definitions": {"electron_barrier_eV": "The substrate's conduction edge less the Fermi level.", "hole_barrier_eV": "The Fermi level less the substrate's valence edge.", "work_of_separation_J_per_m2": "The energy to part the interface into two relaxed slabs, with the film still strained.", "shortest_distance_across_A": "The shortest distance between an atom of the substrate and one of the film.", "interface_dipole_eV": "How far joining raises the film's levels against the substrate's, from where a common vacuum level puts them.", "standard_errors": "Rough allowances for tied endings, a field in a slab, charge in r²SCAN's bands or a semimetal's gap on the k-mesh. They aren't statistical, and leave out the method's own error."}, "search": ["the learned potential PET-MAD, with D3's dispersion, relaxed 32 placings, and has a work of separation of 0.83 J/m² for this one", "ZrO₂ ends, before relaxing and in one cell of its face, in O₂, Zr₂ at 0.9 Å, O₂ at 1.6 Å, O₂ at 3.1 Å"], "other_endings": [], "bonding": "shortest distance across 2.72 Å (K–O, the film's atom first); contacts within 1.17 times their covalent radii and 0.7 Å of both atoms' shortest: K–O 8.8 per nm² at 2.72–3.05 Å", "structure": {"cell_A": [[-7.192, 0.0, 0.0], [-3.596, -6.323, 0.0], [0.0, 0.0, 44.8]], "symbols": "O O Zr Zr O O O O Zr Zr O O O O Zr Zr O O O O Zr Zr O O O O Zr Zr O O O O Zr Zr O O O O Zr Zr O O O O Zr Zr O O O O Zr Zr O O O O Zr Zr O O O O Zr Zr O O O O Zr Zr O O O O Zr Zr O O O O Zr Zr O O K K K K K K K K", "substrate_atoms": 84, "positions_from_the_learned_potential_A": [[-5.41, -0.57, 6.62], [-7.19, -4.06, 6.84], [-7.17, -1.75, 7.57], [-5.4, -5.01, 7.45], [-5.39, -2.62, 8.14], [-7.2, -6.21, 8.4], [-5.4, -4.79, 9.53], [-7.19, -2.03, 9.8], [-7.19, -6.03, 10.45], [-5.39, -2.91, 10.39], [-5.39, -0.58, 11.02], [-7.19, -4.15, 11.3], [-5.39, -2.71, 12.48], [-7.19, -6.3, 12.78], [-7.19, -4.0, 13.37], [-5.39, -0.83, 13.37], [-5.39, -4.85, 13.96], [-7.19, -2.12, 14.26], [-5.39, -0.67, 15.44], [-7.19, -4.26, 15.74], [-7.19, -1.95, 16.33], [-5.39, -5.11, 16.33], [-5.39, -2.81, 16.92], [-7.19, -0.07, 17.21], [-5.39, -4.95, 18.4], [-7.19, -2.21, 18.69], [-7.19, -6.23, 19.29], [-5.39, -3.07, 19.29], [-5.39, -0.76, 19.88], [-7.19, -4.35, 20.17], [-5.43, -2.92, 21.39], [-7.19, -0.12, 21.73], [-7.18, -4.18, 22.21], [-5.36, -1.03, 22.15], [-5.36, -4.93, 22.99], [-7.34, -2.32, 23.15], [-5.46, -0.95, 24.22], [-7.2, -4.38, 24.75], [-7.25, -2.11, 25.18], [-5.29, -5.18, 25.08], [-5.4, -2.95, 25.97], [-7.15, -0.14, 26.08], [-1.82, -0.57, 6.62], [-3.59, -4.06, 6.84], [-3.58, -1.75, 7.57], [-8.99, -5.01, 7.45], [-1.79, -2.62, 8.14], [-3.6, -6.21, 8.4], [-8.99, -4.79, 9.53], [-3.59, -2.03, 9.8], [-3.59, -6.03, 10.45], [-1.8, -2.91, 10.39], [-1.8, -0.58, 11.02], [-3.6, -4.15, 11.3], [-1.8, -2.71, 12.48], [-3.6, -6.3, 12.78], [-3.6, -4.0, 13.37], [-1.8, -0.83, 13.37], [-8.99, -4.85, 13.96], [-3.6, -2.12, 14.26], [-1.8, -0.67, 15.44], [-3.6, -4.26, 15.74], [-3.6, -1.95, 16.33], [-8.99, -5.11, 16.33], [-1.8, -2.81, 16.92], [-3.6, -0.07, 17.21], [-8.99, -4.95, 18.4], [-3.6, -2.21, 18.69], [-3.6, -6.23, 19.29], [-1.8, -3.07, 19.29], [-1.8, -0.76, 19.88], [-3.6, -4.35, 20.17], [-1.81, -2.94, 21.38], [-3.57, -0.09, 21.7], [-3.55, -4.16, 22.21], [-1.79, -1.06, 22.22], [-8.97, -5.04, 22.94], [-3.58, -2.26, 23.09], [-1.89, -0.78, 24.34], [-3.52, -4.28, 24.66], [-3.59, -2.06, 25.18], [-8.97, -5.45, 25.07], [-1.81, -2.77, 26.09], [-3.94, -0.28, 26.2], [-1.93, -3.25, 38.18], [-5.54, -1.11, 36.72], [-5.55, -5.28, 35.38], [-1.96, -3.17, 33.66], [-5.55, -1.06, 32.4], [-5.55, -5.11, 30.67], [-1.97, -2.84, 28.84], [-5.56, -0.98, 28.17]], "relaxed_positions_A": [[-5.41, -0.57, 6.62], [-7.19, -4.06, 6.84], [-7.17, -1.75, 7.57], [-5.4, -5.01, 7.45], [-5.39, -2.62, 8.14], [-7.2, -6.21, 8.4], [-5.4, -4.79, 9.53], [-7.19, -2.03, 9.8], [-7.19, -6.03, 10.45], [-5.39, -2.91, 10.39], [-5.39, -0.58, 11.02], [-7.19, -4.15, 11.3], [-5.39, -2.71, 12.48], [-7.19, -6.3, 12.78], [-7.19, -4.0, 13.37], [-5.39, -0.83, 13.37], [-5.39, -4.85, 13.96], [-7.19, -2.12, 14.26], [-5.39, -0.67, 15.44], [-7.19, -4.26, 15.74], [-7.19, -1.95, 16.33], [-5.39, -5.11, 16.33], [-5.39, -2.81, 16.92], [-7.19, -0.07, 17.21], [-5.39, -4.95, 18.4], [-7.19, -2.21, 18.69], [-7.19, -6.23, 19.29], [-5.39, -3.07, 19.29], [-5.39, -0.76, 19.88], [-7.19, -4.35, 20.17], [-5.41, -2.91, 21.37], [-7.18, -0.15, 21.65], [-7.17, -4.19, 22.25], [-5.39, -1.02, 22.19], [-5.37, -5.03, 22.86], [-7.27, -2.3, 23.13], [-5.42, -0.89, 24.22], [-7.15, -4.46, 24.62], [-7.21, -2.1, 25.18], [-5.31, -5.27, 25.23], [-5.4, -2.93, 25.88], [-7.15, -0.25, 26.09], [-1.82, -0.57, 6.62], [-3.59, -4.06, 6.84], [-3.58, -1.75, 7.57], [-8.99, -5.01, 7.45], [-1.79, -2.62, 8.14], [-3.6, -6.21, 8.4], [-8.99, -4.79, 9.53], [-3.59, -2.03, 9.8], [-3.59, -6.03, 10.45], [-1.8, -2.91, 10.39], [-1.8, -0.58, 11.02], [-3.6, -4.15, 11.3], [-1.8, -2.71, 12.48], [-3.6, -6.3, 12.78], [-3.6, -4.0, 13.37], [-1.8, -0.83, 13.37], [-8.99, -4.85, 13.96], [-3.6, -2.12, 14.26], [-1.8, -0.67, 15.44], [-3.6, -4.26, 15.74], [-3.6, -1.95, 16.33], [-8.99, -5.11, 16.33], [-1.8, -2.81, 16.92], [-3.6, -0.07, 17.21], [-8.99, -4.95, 18.4], [-3.6, -2.21, 18.69], [-3.6, -6.23, 19.29], [-1.8, -3.07, 19.29], [-1.8, -0.76, 19.88], [-3.6, -4.35, 20.17], [-1.81, -2.9, 21.35], [-3.6, -0.14, 21.65], [-3.58, -4.17, 22.25], [-1.8, -1.02, 22.25], [-8.98, -5.02, 22.89], [-3.57, -2.28, 23.11], [-1.85, -0.81, 24.34], [-3.59, -4.4, 24.62], [-3.6, -2.08, 25.17], [-8.94, -5.38, 25.12], [-1.8, -2.93, 25.93], [-3.83, -0.3, 26.15], [-1.91, -3.16, 38.31], [-5.52, -1.01, 36.85], [-5.53, -5.19, 35.51], [-1.94, -3.08, 33.8], [-5.52, -0.95, 32.45], [-5.5, -5.12, 30.69], [-1.9, -2.98, 28.73], [-5.48, -0.97, 28.21]], "largest_force_eV_per_A": 0.075}, "notes_on_the_results": {"warnings": ["The Fermi level has reached r²SCAN's own conduction band, whose carriers hold it back, so the barriers are less sure. The edges are read just behind the relaxed atoms."]}, "run_times": ["structure search with the learned potential PET-MAD and D3 (92 atoms): 269 s on 16 vCPUs (AMD EPYC).", "r²SCAN+rVV10 potentials and edges of a bulk crystal in our DFT code (6 atoms): 4 s on 16 vCPUs (AMD EPYC).", "HSE06 band edges of a bulk crystal in our DFT code (6 atoms): 6 s on 16 vCPUs (AMD EPYC).", "r²SCAN+rVV10 relaxation of a slab in our DFT code, 2 runs (84 to 92 atoms): 116 to 950 s each on 16 vCPUs (Intel Xeon).", "r²SCAN+rVV10 single point of a slab in our DFT code, 2 runs (84 to 92 atoms): 134 to 532 s each on 16 vCPUs (Intel Xeon).", "r²SCAN+rVV10 relaxation of a slab in our DFT code (8 atoms): 58 s on 16 vCPUs (Intel Xeon).", "r²SCAN+rVV10 single point of a slab in our DFT code (8 atoms): 33 s on 16 vCPUs (Intel Xeon)."]}